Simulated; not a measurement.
{"film": "amorphous In–Mg–Zn oxide (In:Mg:Zn = 3:1:2)", "defect": "one H in an oxygen vacancy", "series": "Single H atoms in oxygen vacancies in amorphous In–Mg–Zn oxide (In:Mg:Zn = 3:1:2), from site to site", "method": "Plane-wave PAW DFT in our DFT code, at the one k-point (¼, ¼, ¼) and at the film's own fixed lattice. r²SCAN found the structures, with the middle of a smooth cutoff at 330 eV in the searches and then at 540 eV. HSE06, DD-PBE0 and HISS are single points at those structures, at 510 eV. DD-PBE0 has 1/ε∞ = 0.265 of exact exchange, by the film's calculated ε∞, and HISS is a double range-separated hybrid. An even number of electrons was relaxed without spin, and then tested for a lower magnetic state in r²SCAN, but in the hybrids only at saddles with a narrow gap. \"HSE06, relaxed\" is no single point, but has each structure converged again in HSE06. At each charge DFT relaxed starting structures about the site, and for a full shell that stayed there a learned potential proposed more. The lowest form at the site was taken, which needn't be the lowest in the cell. Where hops were searched, it then settled, step by step, into any lower minimum that it reaches with its electrons kept, either over less than 0.2 eV or, if that minimum is no hop away, by a way no higher than its lowest hop. Values are for the settled form unless they say otherwise. Only forms with the H on metal were searched, and a hydroxyl beside trapped electrons may lie lower, as one did by 1.1 eV in r²SCAN in a cell of amorphous SnO₂. Further electrons count as the defect's if a metal within 4.2 Å of the H has a good share of them, so their trap may be a new bond beside it. Some starts at −1 moved metals, an O or the H by 1 to 3 Å to make room for one, and how fast such a form arises is unknown. The learned potential followed up only the first round of those starts, and only where that gave a new or lower form. A hop moves an O or H by over 1.5 Å to another site, or changes what an H is bonded to. It keeps any trapped electrons at every minimum and saddle on its way, and in r²SCAN has a barrier back of at least 0.15 eV. Its barrier is r²SCAN's highest saddle over the start, with no zero-point energy or correction for images. Where it has several, those within 0.1 eV of that one were tested too, and some lower ones, as where its prefactor is large. Its rate adds the waiting time over any of them that lengthens the wait by a quarter or more in some method. An untested one may still be the slowest. A rate is along that one way, and counts no time in any minimum but the start. A hop's end may fall further. A single hop may be undone, so these aren't the activation energies of diffusion. Climbing-image nudged elastic bands (NEBs) ran towards the likeliest neighbouring minima. A saddle was sought at each hump, and any that converged was relaxed down both sides, until saddles, or NEBs with no hump, joined the two ends, or a few rounds had run. The lowest hops found are given, with each sort of end in turn. Rates are from harmonic transition-state theory with quantum modes and no thermal expansion, times Skodje and Truhlar's tunnelling factor for a parabolic barrier. A prefactor is one saddle's rate divided by exp(−barrier/kT), so it includes the zero-point energy, which the barrier leaves out. Every method's rate has r²SCAN's prefactor, in which any other mode within 15 cm⁻¹ of zero counts as 15. The modes are the whole cell's, at the lower cutoff. Structures and charges are r²SCAN's. A metal counts as bonded to O and to H within 2.65 and 2.45 Å for In, 2.65 and 2.45 Å for Mg and 2.5 and 2.25 Å for Zn. A bond to O is broken or made if it passes that by 0.15 Å on both sides. Coordinates are in Å from the O, the vacant site, the H or the middle of two H.", "film's_making": "The film is modelled by 6 cubic and periodic cells of 162 atoms, with no surface and no hydrogen of their own. They're fully oxidised (In at +3, Mg at +2, Zn at +2), so no cation dopes them, and they have no carriers. A learned potential cooled each from a melt, at 30 K/ps from 1,900 to 700 K, at no pressure. Its cations began mixed at random, and cells so small can't show whether they would separate. 1 more of this film's cells was dropped for beginning to crystallise. r²SCAN relaxed the cells to zero pressure, though a cube keeps a shear stress, mostly of 1 to 2 GPa, and aged them: it put a vacancy (neutral, and +2) or a proton at each O, or a hydride beside each metal atom, relaxed, undid that and relaxed again, and kept forms that were over 0.04 eV lower with no O–O or metal–metal bond. A wider search can still find lower ones. A sputtered or ALD film isn't made so, and its structure may differ.", "known_errors": "A random sample of defects was repeated, across some tens of amorphous oxides of In or Sn with various other cations. At the same structures, 55 r²SCAN barriers differed in VASP by 0.04 eV (root mean square; 5% of their mean). Against the RPA at the same structures, 227 barriers differed by 14% of their mean in r²SCAN, 8% in HSE06, 7% in DD-PBE0 and 18% in HISS (root mean squares). On average r²SCAN's were 7% lower, and HISS's 7% higher. The following tests are of the same methods in amorphous In–Ga–Zn oxides, and not in this film. At 34 sites r²SCAN's search was repeated with twice the effort and another seed. Of their 50 lowest barriers, 37 stayed within 0.05 eV. The rest moved by a median of 24%, and three several-fold, mostly as the defect began in another form. At the full cutoff and with opposite finite differences, 12 hops' r²SCAN prefactors moved by 0.08 of a decade (root mean square; 20%), but the harmonic approximation itself wasn't tested. Converged again in cells eight times as large, in r²SCAN at the lower cutoff, 61 barriers moved by 0.10 eV (root mean square; 12% of their mean), and most where the defect rearranges the film widely. Nine more had saddles whose filled level lay over r²SCAN's conduction edge or within 0.3 eV of it, and at least four of those ionised. Even with their electrons kept at the defect, the nine fell by 25% on average (17% in HSE06 at those structures), and two by over 75%.", "lab_check": "Nothing that this method gives for defects in this film has been checked against measurements. Against six measured amorphous oxides with Sn or Mg, HSE06's gaps were on average 31% too narrow, and HISS's and DD-PBE0's 12 and 15% off (root mean squares). What follows is of the same method in oxides of In, Ga and Zn alone. We found no measured barrier or rate that is known to be this defect's, so these values are unchecked. Models of films' anneals and transistors' drift that were built on like calculations have missed their tests against measurements.", "cell": {"atoms": "In36 Mg12 Zn24 O90", "side_Å": 12.78, "film's_density_g/cm³": 5.93}, "site": "cell 5, site 115 (In2Zn2), an O that was chosen at random, apart from its cell's others", "charges": [{"charge": "+1", "start": {"vacant_O_site_in_the_perfect_film": {"its_metals_(and_how_many_O_each_has)": "Zn at 2.07 Å (5 O), Zn at 2.14 Å (4 O), In at 2.14 Å (5 O), In at 2.16 Å (5 O)", "Bader_charge_e": -1.27, "electron's_potential_energy_over_the_mean_at_O_eV": -0.84}, "hydrogen_is": "H on metal", "hydrogen": [{"nearest_O_Å": 2.722, "its_metals": "In at 1.94 Å (4 O), In at 2.11 Å (4 O)", "Bader_charge_e": -0.45}]}, "search": "48 relaxations at neighbouring places, 33 NEBs and 48 saddles", "hops": [{"hop": "from H on metal to a hydroxyl", "saddles_on_the_way": 4, "H_moves_Å": [1.89], "film's_change": {"furthest_move": "O by 0.88 Å", "move_over_0.5_Å": "3 O and 1 Zn", "bonds_broken": "2 In–O and 1 Zn–O", "bonds_made": "1 In–O and 2 Zn–O"}, "saddle": {"its_unstable_mode_moves_most": "H", "hydrogen": [{"nearest_O_Å": 1.593, "its_metals": "In at 1.89 Å (4 O)", "Bader_charge_e": -0.06}], "atoms_within_3.5_Å_of_the_moving_H_xyz": "H 0.00 0.00 0.00; O -0.40 -0.87 1.28; In 0.67 0.55 -1.68; Zn -0.24 0.83 2.20; Mg 0.91 -2.50 0.87; Zn 1.78 2.15 0.49; O -0.67 -1.31 -2.49; O 1.61 1.25 2.33; O -0.22 2.88 1.16; In -1.77 2.76 -0.10; Zn -2.04 0.15 -2.62; O 2.81 -1.55 0.89; O 2.57 -0.09 -2.16; In -2.19 -2.02 1.60; O -2.80 1.40 -1.43; O 1.69 2.64 -1.48", "imaginary_wavenumber_cm⁻¹": 796}, "end": {"hydrogen_is": "a hydroxyl", "hydrogen": [{"nearest_O_Å": 0.973, "next_O_Å": 2.87, "between_those_O_Å": 2.79, "nearest_O's_metals": "Zn at 2.12 Å (4 O), In at 2.28 Å (5 O), Mg at 2.30 Å (5 O)", "Bader_charge_e": 0.53}], "trapped_electrons": {"of_the_highest_filled_level": "In with 4 O has 19% (and gains 0.74 e), In with 4 O has 8% (and gains 0.32 e)", "closest_of_those_metals": "In–In at 3.16 Å, against 3.67 in the perfect film"}}, "end_over_the_start_eV": {"r²SCAN": -0.66, "HSE06": -0.88, "DD-PBE0": -0.87, "HISS": -0.83, "HSE06, relaxed": -0.84}, "barrier_eV": {"r²SCAN": 0.7, "HSE06": 0.48, "DD-PBE0": 0.48, "HISS": 0.49, "HSE06, relaxed": 0.51}, "barrier's_range_across_methods": {"eV": 0.22, "percent_of_their_mean": 42}, "zero-point_change_eV": -0.02, "rates": {"100 °C": {"prefactor_THz": 13.0, "log10_of_the_rate_per_second": {"r²SCAN": 3.7, "HSE06": 6.7, "DD-PBE0": 6.6, "HISS": 6.5, "HSE06, relaxed": 6.2}, "range_in_decades": 3.0, "H's_rate_over_D's": 1.8}, "250 °C": {"prefactor_THz": 11.0, "log10_of_the_rate_per_second": {"r²SCAN": 6.3, "HSE06": 8.4, "DD-PBE0": 8.4, "HISS": 8.3, "HSE06, relaxed": 8.1}, "range_in_decades": 2.1, "H's_rate_over_D's": 1.5}, "400 °C": {"prefactor_THz": 9.6, "log10_of_the_rate_per_second": {"r²SCAN": 7.8, "HSE06": 9.4, "DD-PBE0": 9.4, "HISS": 9.3, "HSE06, relaxed": 9.2}, "range_in_decades": 1.7, "H's_rate_over_D's": 1.4}}}, {"hop": "from H on metal to a hydroxyl", "saddles_on_the_way": 3, "H_moves_Å": [1.63], "film's_change": {"furthest_move": "O by 2.44 Å", "move_over_0.5_Å": "5 O and 1 Mg", "bonds_broken": "2 In–O, 1 Mg–O and 2 Zn–O", "bonds_made": "1 In–O, 2 Mg–O and 2 Zn–O"}, "saddle": {"its_unstable_mode_moves_most": "H", "hydrogen": [{"nearest_O_Å": 1.53, "its_metals": "In at 1.95 Å (4 O)", "Bader_charge_e": -0.08}], "atoms_within_3.5_Å_of_the_moving_H_xyz": "H 0.00 0.00 0.00; O -1.12 -0.48 0.92; In 1.26 0.05 -1.49; Zn 0.24 -0.32 2.44; In -1.16 2.19 0.36; O -2.26 0.88 -1.29; Zn -1.40 -0.33 -2.41; O 0.01 -1.84 -2.19; Zn 2.49 1.40 0.63; O 1.98 0.55 2.35; In -3.21 -0.18 0.21; In -1.53 -2.59 1.20; O 0.29 -2.28 2.36; O 0.23 0.52 -3.31; O 2.37 2.04 -1.27", "imaginary_wavenumber_cm⁻¹": 1037}, "end": {"hydrogen_is": "a hydroxyl", "hydrogen": [{"nearest_O_Å": 0.972, "next_O_Å": 2.58, "between_those_O_Å": 3.49, "nearest_O's_metals": "Zn at 2.10 Å (4 O), In at 2.28 Å (5 O), In at 2.35 Å (5 O)", "Bader_charge_e": 0.54}], "trapped_electrons": {"of_the_highest_filled_level": "In with 4 O has 16% (and gains 0.68 e), In with 3 O has 8% (and gains 0.31 e), Zn with 4 O has 6% (and gains 0.15 e)", "closest_of_those_metals": "In–Zn at 2.69 Å, against 2.88 in the perfect film"}}, "end_over_the_start_eV": {"r²SCAN": -0.29, "HSE06": -0.53, "DD-PBE0": -0.53, "HISS": -0.59, "HSE06, relaxed": -0.48}, "barrier_eV": {"r²SCAN": 0.81, "HSE06": 0.7, "DD-PBE0": 0.71, "HISS": 0.74, "HSE06, relaxed": 0.76}, "barrier's_range_across_methods": {"eV": 0.11, "percent_of_their_mean": 15}, "zero-point_change_eV": 0.0, "rates": {"100 °C": {"prefactor_THz": 9.2, "log10_of_the_rate_per_second": {"r²SCAN": 2.0, "HSE06": 3.5, "DD-PBE0": 3.4, "HISS": 3.0, "HSE06, relaxed": 2.8}, "range_in_decades": 1.5, "H's_rate_over_D's": 2.3}, "250 °C": {"prefactor_THz": 5.9, "log10_of_the_rate_per_second": {"r²SCAN": 5.0, "HSE06": 6.0, "DD-PBE0": 5.9, "HISS": 5.7, "HSE06, relaxed": 5.5}, "range_in_decades": 1.0, "H's_rate_over_D's": 1.7}, "400 °C": {"prefactor_THz": 5.0, "log10_of_the_rate_per_second": {"r²SCAN": 6.6, "HSE06": 7.4, "DD-PBE0": 7.4, "HISS": 7.2, "HSE06, relaxed": 7.0}, "range_in_decades": 0.8, "H's_rate_over_D's": 1.6}}}, {"hop": "from H on metal to a hydroxyl", "saddles_on_the_way": 1, "H_moves_Å": [2.78], "film's_change": {"furthest_move": "O by 0.59 Å", "move_over_0.5_Å": "1 O", "bonds_broken": "1 Mg–O"}, "saddle": {"its_unstable_mode_moves_most": "H", "hydrogen": [{"nearest_O_Å": 1.594, "its_metals": "In at 1.95 Å (4 O), Zn at 2.19 Å (4 O)", "Bader_charge_e": -0.08}], "atoms_within_3.5_Å_of_the_moving_H_xyz": "H 0.00 0.00 0.00; O 0.99 -1.07 0.65; In -0.50 0.64 -1.78; Zn 0.65 2.07 0.31; Zn 2.35 -0.23 -0.58; O 0.12 1.43 2.19; Mg -0.56 -2.48 0.81; O 1.40 -0.03 -2.29; Zn -1.50 0.52 2.37; In 1.78 0.00 2.35; O -1.90 -1.26 1.89; O 2.55 1.39 0.62; O 0.44 2.71 -1.63; O -1.87 -1.16 -2.43", "imaginary_wavenumber_cm⁻¹": 1070}, "end": {"hydrogen_is": "a hydroxyl", "hydrogen": [{"nearest_O_Å": 0.972, "next_O_Å": 2.49, "between_those_O_Å": 3.01, "nearest_O's_metals": "Zn at 2.17 Å (4 O), Mg at 2.20 Å (5 O), In at 2.25 Å (6 O)", "Bader_charge_e": 0.53}], "trapped_electrons": {"of_the_highest_filled_level": "In with 4 O has 17% (and gains 0.67 e), In with 4 O has 9% (and gains 0.37 e), Zn with 4 O has 5% (and gains 0.11 e)", "closest_of_those_metals": "In–Zn at 2.74 Å, against 2.88 in the perfect film"}}, "end_over_the_start_eV": {"r²SCAN": -0.32, "HSE06": -0.44, "DD-PBE0": -0.43, "HISS": -0.35, "HSE06, relaxed": -0.41}, "barrier_eV": {"r²SCAN": 1.11, "HSE06": 1.14, "DD-PBE0": 1.16, "HISS": 1.32, "HSE06, relaxed": 1.15}, "barrier's_range_across_methods": {"eV": 0.2, "percent_of_their_mean": 17}, "zero-point_change_eV": -0.03, "rates": {"100 °C": {"prefactor_THz": 11.0, "log10_of_the_rate_per_second": {"r²SCAN": -2.0, "HSE06": -2.3, "DD-PBE0": -2.6, "HISS": -4.7, "HSE06, relaxed": -2.5}, "range_in_decades": 2.8, "H's_rate_over_D's": 2.2}, "250 °C": {"prefactor_THz": 6.5, "log10_of_the_rate_per_second": {"r²SCAN": 2.1, "HSE06": 1.9, "DD-PBE0": 1.7, "HISS": 0.1, "HSE06, relaxed": 1.7}, "range_in_decades": 2.0, "H's_rate_over_D's": 1.7}, "400 °C": {"prefactor_THz": 5.3, "log10_of_the_rate_per_second": {"r²SCAN": 4.4, "HSE06": 4.2, "DD-PBE0": 4.1, "HISS": 2.9, "HSE06, relaxed": 4.1}, "range_in_decades": 1.5, "H's_rate_over_D's": 1.5}}}]}], "note_on_the_runs": "A run of rough relaxations has up to four, with the time of all and the steps of the longest.", "run_times": ["rough r²SCAN relaxations of a search, in our DFT code, 18 runs (162 atoms): 391 to 1,418 s each on 4 vCPUs (AMD EPYC, Intel Xeon).", "rough r²SCAN bands, with their saddles and descents, in our DFT code, 33 runs (162 atoms): 523 to 4,237 s each on 4 vCPUs (AMD EPYC, Intel Xeon).", "r²SCAN saddle search and single point, in our DFT code, 3 runs (162 atoms): 295 to 660 s each on 8 vCPUs (Intel Xeon).", "single points in HSE06, DD-PBE0, HISS, with the search for lower states, in our DFT code, 6 runs (162 atoms): 39 to 51 s each on one H100.", "HSE06 saddle search and single point, in our DFT code, 3 runs (162 atoms): 28 to 50 s each on one H100.", "r²SCAN relaxation and single point, in our DFT code, 3 runs (162 atoms): 173 to 527 s each on 8 vCPUs (AMD EPYC, Intel Xeon).", "HSE06 relaxation and single point, in our DFT code, 3 runs (162 atoms): 22 to 25 s each on one H100.", "the whole cell's rough r²SCAN force constants, by finite differences, in our DFT code, 4 runs (162 atoms): 185 to 237 s each on one H100."]}